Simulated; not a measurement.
{"material": "Fm-3m LaMg₃(111) on P2₁/c BaO₂H₂(10-1)", "family": "metals on semiconductors and insulators", "design": {"substrate": "BaO2H2", "film": "LaMg3", "fit": 1}, "method": "One abrupt interface between two stoichiometric slabs in vacuum, at 0 K, with the film strained to the substrate. Indices are on the axes of each space group's standard setting. Each crystal was relaxed beforehand in r²SCAN+rVV10 in VASP. The learned potential PET-MAD ranked its faces and endings, and with D3 chose the arrangement, and but for magnetic metals and some other magnets set the film's thinning and inner displacements and each slab's far face, which DFT holds as they are. r²SCAN+rVV10 in our DFT code (PAW, 480 eV, dipole correction) relaxed up to 6 Å on each side of the interface, and the same atoms of each slab alone, for up to three pairs of endings. The values are those of the pair with the highest work of separation less the cost of its two cuts, which is the potential's less what the bare slabs gain in DFT. Band edges are those of the unstrained bulk crystals in HSE06, plus any spin–orbit shift from r²SCAN in VASP, lined up by the atoms' potentials in each slab's middle, and followed to the interface along any field there.", "check_against_measurements": {"summary": "The barriers were compared with published measurements on 249 pairs, whatever face was measured and with a pair's two barriers related by its measured gap, and were 0.45 eV off for electrons and 0.53 for holes (root mean square), with the largest misses on wide gaps. Their differences between two substrates under one metal beat predicting none, though for electrons only narrowly without the gaps of over 5 eV, but those between two metals on one substrate didn't: they were 0.44 eV off against 0.38, though 70% of those measured at 0.2 eV or more had the right sign. The works were compared with those of 62 pairs, mostly from liquid drops on ceramics or glass and then raised by 28% (the median by which the solid metals' calculated surface energies exceed their liquids' measured surface tensions), and were 0.76 J/m² too high on average, most of all on nitrides, SiC and diamond, and their differences were worse than predicting none (1.04 against 0.54 J/m²). The dipole is unchecked. Where two metals' barriers were calculated to differ by 0.65 eV or more, the measured difference was typically a third of that, so a ranking of metals is the calculation's, and may not hold in real contacts. The 25 electron barriers that were calculated at 0.6 eV or less, with 1.5 eV or more for holes, were 0.5 eV too low on average. About a fifth of the library was added after this comparison: most of its magnets, ordered alloys and semimetals, every crystal of over 24 atoms, and those with Pr, Nd or a noble gas. Eleven electron barriers with those metals, seven of them Cr's, were then 0.77 eV off, or 0.43 without Cr on BN, which was 2.2 eV too low. Three more were stopped unfinished.", "properties": {"electron barrier": {"bar": "missed, with an error in a change of substrate of 0.63 eV, against a bar of 0.40 and 1.31 for predicting no change", "least_change_taken_as_resolved": "0.65 eV"}, "hole barrier": {"bar": "missed, with an error in a change of substrate of 0.80 eV, against a bar of 0.40 and 1.71 for predicting no change", "least_change_taken_as_resolved": "0.8 eV"}}, "failed": {"a barrier's change between two metals on one substrate": "an error of 0.44 eV, against a bar of 0.40 and 0.38 for predicting no change", "work of separation": "an error in a change of 1.04 J/m², against a bar of 0.45 and 0.54 for predicting no change"}}, "known_limit": "Against measurements of liquid metals on crystals with a gap, this method's works of separation did worse than predicting no change. They are those of ideal, clean faces, and can be many times the measured ones, above all on diamond, SiC and nitrides.", "warnings": ["Only those faces of BaO₂H₂ that have small cells were tried, so it may have one of lower energy.", "Nothing tests how far the two crystals would react in time, or whether this interface could be grown. Other faces, endings or oxygen contents can give very different values."], "caution": "Some of these results are doubtful; see the notes after them.", "substrate": {"formula": "BaO2H2", "space_group": "P2_1/c", "lattice_lengths_A": [6.698, 7.79, 10.963], "face": "(10-1)", "cells_in_the_ending": 1, "outer_planes_before_relaxing": "H, O₂ at 0.5 Å, H at 0.8 Å, O₂H at 1.5 Å", "on_the_relaxed_bare_face": "each element's outermost atom lies at a depth of 0.0 Å for H, 0.9 Å for O and 2.1 Å for Ba", "hse06_gap_eV": 6.48, "r2scan_rvv10_gap_without_spin_orbit_coupling_eV": 5.38, "spin_orbit_coupling_included": true, "bare_ionisation_energy_eV": 6.15, "bare_electron_affinity_eV": -0.33}, "film": {"formula": "LaMg3", "space_group": "Fm-3m", "lattice_lengths_A": [7.47, 7.47, 7.47], "face": "(111)", "cells_in_the_ending": 1, "outer_planes_before_relaxing": "La, Mg at 1.1 Å, Mg at 2.2 Å", "on_the_relaxed_bare_face": "each element's outermost atom lies at a depth of 0.0 Å for Mg and 0.7 Å for La", "note": "The lattice lengths are the unstrained crystal's, and the bare levels the strained film's.", "bare_work_function_eV": 2.92}, "fit": "6 cells of LaMg₃(111) on 2 of BaO₂H₂(10-1), with [1-21] along [101], in 144.6 Å² and 312 atoms; the film is strained by +1.4% and −1.7% in the plane and +0.3% along its normal", "values": {"electron_barrier_eV": 1.38, "hole_barrier_eV": 5.1, "work_of_separation_J_per_m2": 0.95, "shortest_distance_across_A": 2.35, "interface_dipole_eV": 1.87}, "standard_errors": {}, "definitions": {"electron_barrier_eV": "The substrate's conduction edge less the Fermi level.", "hole_barrier_eV": "The Fermi level less the substrate's valence edge.", "work_of_separation_J_per_m2": "The energy to part the interface into two relaxed slabs, with the film still strained.", "shortest_distance_across_A": "The shortest distance between an atom of the substrate and one of the film.", "interface_dipole_eV": "How far joining raises the film's levels against the substrate's, from where a common vacuum level puts them."}, "search": ["the learned potential PET-MAD, with D3's dispersion, relaxed 48 placings of 3 pairs of endings, and has a work of separation of 0.98 J/m² for this one", "BaO₂H₂ ends, before relaxing and in one cell of its face, in H, O₂ at 0.5 Å, H at 0.8 Å, O₂H at 1.5 Å", "LaMg₃ ends, before relaxing and in one cell of its face, in La, Mg at 1.1 Å, Mg at 2.2 Å"], "other_endings": ["in the same DFT with LaMg₃ ending in Mg, Mg at 1.1 Å, Mg at 2.2 Å, which ranks 0.16 J/m² behind: electron barrier 1.35 eV, hole barrier 5.13 eV, dipole +1.81 eV and work of separation 0.79 J/m², with a bare work function of 2.83 eV for LaMg₃ and Mg–O nearest across (its joined cell's furthest atom, of H, moved 1.32 Å; less sure, for a rearranged joined cell and a rearranged bare slab)", "in the same DFT with LaMg₃ ending in Mg, La at 1.1 Å, Mg at 2.2 Å, which ranks 0.22 J/m² behind: electron barrier 1.22 eV, hole barrier 5.26 eV, dipole +2.58 eV and work of separation 0.76 J/m², with a bare work function of 3.47 eV for LaMg₃ and Mg–O nearest across (its joined cell's furthest atom, of Mg, moved 2.52 Å; less sure, for a rearranged joined cell and a rearranged bare slab)"], "bonding": "shortest distance across 2.35 Å (La–O, the film's atom first); contacts within 1.17 times their covalent radii and 0.7 Å of both atoms' shortest: La–O 5.5 per nm² at 2.35–2.68 Å, La–H 2.8 per nm² at 2.51–2.72 Å", "structure": {"cell_A": [[0.0, 9.28, 0.0], [-15.58, 0.0, 0.0], [0.0, 0.0, 48.0]], "symbols": "H O O H O O H H Ba Ba Ba Ba H H O O H H O O O O H H O O H H Ba Ba Ba Ba H H O O H H O O O O H H O O H H Ba Ba Ba Ba H H O O H H O O O O H H O O H H Ba Ba Ba Ba H H O O H H O O O O H H O O H H Ba Ba Ba Ba H H O O H H O O O O H H O O H H Ba Ba Ba Ba H H O O H O O H H O O H O O H H Ba Ba Ba Ba H H O O H H O O O O H H O O H H Ba Ba Ba Ba H H O O H H O O O O H H O O H H Ba Ba Ba Ba H H O O H H O O O O H H O O H H Ba Ba Ba Ba H H O O H H O O O O H H O O H H Ba Ba Ba Ba H H O O H H O O O O H H O O H H Ba Ba Ba Ba H H O O H O O H Mg Mg Mg La Mg Mg Mg La Mg Mg Mg La Mg Mg Mg La Mg Mg Mg La Mg Mg Mg La Mg Mg Mg La Mg Mg Mg La Mg Mg Mg La Mg Mg Mg La Mg Mg Mg La Mg Mg Mg La Mg Mg Mg La Mg Mg Mg La Mg Mg Mg La Mg Mg Mg La Mg Mg Mg La Mg Mg Mg La", "substrate_atoms": 240, "positions_from_the_learned_potential_A": [[-1.63, 3.98, 6.88], [-0.95, 0.09, 8.23], [-1.71, 4.12, 7.83], [-1.43, 9.1, 7.44], [-4.96, 3.86, 8.67], [-4.05, 8.61, 8.72], [-8.04, 1.58, 9.02], [-1.1, 7.67, 9.12], [-3.39, 5.91, 8.98], [-2.89, 1.98, 9.13], [-6.5, 8.77, 9.47], [-7.41, 4.59, 9.39], [-5.08, 3.31, 9.46], [-3.58, 8.67, 9.56], [-0.01, 2.01, 9.86], [-0.89, 6.91, 9.71], [-6.05, 2.05, 10.49], [-1.78, 8.99, 10.39], [-5.48, 6.3, 10.61], [-5.15, 2.03, 10.86], [-2.63, 4.19, 10.94], [-2.32, 0.01, 11.13], [-5.97, 6.82, 11.27], [-1.74, 4.3, 11.32], [-6.75, 8.68, 12.02], [-7.71, 4.43, 12.06], [-4.18, 6.84, 12.12], [-2.75, 3.06, 12.36], [-0.42, 1.65, 12.44], [-1.16, 7.0, 12.48], [-5.02, 4.28, 12.56], [-4.29, 0.37, 12.81], [-6.68, 8.18, 12.87], [-0.25, 4.49, 12.97], [-3.86, 6.86, 13.04], [-2.83, 2.62, 13.24], [-5.64, 6.96, 13.83], [-2.05, 4.3, 13.88], [-6.22, 2.0, 14.08], [-6.54, 7.12, 14.19], [-1.25, 9.11, 14.32], [-1.57, 4.95, 14.43], [-5.74, 2.65, 14.63], [-2.15, 9.27, 14.69], [-4.96, 4.33, 15.28], [-3.94, 0.05, 15.44], [-7.48, 2.49, 15.5], [-1.15, 8.03, 15.71], [-3.5, 6.56, 15.72], [-2.77, 2.64, 15.91], [-6.66, 9.24, 15.94], [-7.4, 5.32, 16.14], [-5.05, 3.85, 16.14], [-3.58, 0.11, 16.35], [-0.05, 2.55, 16.41], [-1.07, 7.55, 16.57], [-6.04, 2.61, 17.16], [-1.85, 9.23, 17.22], [-5.47, 6.93, 17.42], [-5.15, 2.77, 17.53], [-2.64, 4.76, 17.66], [-2.32, 0.6, 17.77], [-5.94, 7.58, 17.97], [-1.75, 4.92, 18.02], [-6.72, 9.26, 18.62], [-7.74, 4.98, 18.78], [-4.21, 7.42, 18.84], [-2.74, 3.68, 19.05], [-0.39, 2.21, 19.05], [-1.13, 7.57, 19.25], [-5.03, 4.89, 19.28], [-4.29, 0.97, 19.47], [-6.64, 8.78, 19.48], [-0.31, 5.04, 19.69], [-3.85, 7.48, 19.75], [-2.83, 3.2, 19.91], [-5.64, 7.54, 20.5], [-2.05, 4.88, 20.55], [-6.22, 2.58, 20.76], [-6.54, 7.7, 20.87], [-1.25, 0.41, 20.99], [-1.57, 5.53, 21.11], [-5.74, 3.23, 21.31], [-2.15, 0.57, 21.36], [-4.92, 4.91, 22.03], [-3.91, 0.68, 22.23], [-7.44, 3.06, 22.08], [-1.12, 8.64, 22.3], [-3.5, 7.15, 22.31], [-2.77, 3.27, 22.59], [-6.67, 0.52, 22.53], [-7.41, 5.89, 22.73], [-5.01, 4.57, 22.94], [-3.65, 0.65, 23.16], [-0.02, 3.13, 23.13], [-1.02, 8.12, 23.15], [-5.86, 3.2, 23.92], [-1.75, 0.99, 23.97], [-5.56, 7.44, 23.97], [-5.12, 3.5, 24.46], [-2.59, 5.28, 24.6], [-2.17, 1.44, 24.72], [-6.1, 7.98, 24.57], [-1.66, 5.47, 24.81], [-6.84, 0.71, 25.24], [-7.71, 5.71, 25.6], [-4.31, 8.08, 25.01], [-2.69, 4.31, 26.06], [-0.25, 3.03, 25.75], [-1.3, 8.15, 25.64], [-5.0, 5.64, 26.1], [-4.37, 1.6, 26.24], [-6.55, 0.19, 26.01], [-15.28, 6.04, 26.22], [-3.83, 8.25, 25.85], [-2.78, 3.79, 26.9], [-5.1, 8.24, 26.68], [-6.54, 2.98, 27.49], [-6.01, 8.21, 27.15], [-5.91, 3.39, 28.14], [-9.42, 3.98, 6.88], [-8.74, 0.09, 8.23], [-9.5, 4.12, 7.83], [-9.22, 9.1, 7.44], [-12.75, 3.86, 8.67], [-11.84, 8.61, 8.72], [-0.25, 1.58, 9.02], [-8.9, 7.67, 9.12], [-11.18, 5.91, 8.98], [-10.68, 1.98, 9.13], [-14.29, 8.77, 9.47], [-15.2, 4.59, 9.39], [-12.87, 3.31, 9.46], [-11.37, 8.67, 9.56], [-7.8, 2.01, 9.86], [-8.68, 6.91, 9.71], [-13.84, 2.05, 10.49], [-9.57, 8.99, 10.39], [-13.27, 6.3, 10.61], [-12.94, 2.03, 10.86], [-10.42, 4.19, 10.94], [-10.11, 0.01, 11.13], [-13.76, 6.82, 11.27], [-9.53, 4.3, 11.32], [-14.54, 8.68, 12.02], [-15.5, 4.43, 12.06], [-11.97, 6.84, 12.12], [-10.54, 3.06, 12.36], [-8.21, 1.65, 12.44], [-8.96, 7.0, 12.48], [-12.81, 4.28, 12.56], [-12.08, 0.37, 12.81], [-14.47, 8.18, 12.87], [-8.04, 4.49, 12.97], [-11.65, 6.86, 13.04], [-10.62, 2.62, 13.24], [-13.43, 6.96, 13.83], [-9.84, 4.3, 13.88], [-14.01, 2.0, 14.08], [-14.33, 7.12, 14.19], [-9.04, 9.11, 14.32], [-9.36, 4.95, 14.43], [-13.53, 2.65, 14.63], [-9.94, 9.27, 14.69], [-12.75, 4.33, 15.28], [-11.73, 0.05, 15.44], [-15.27, 2.49, 15.5], [-8.94, 8.03, 15.71], [-11.29, 6.56, 15.72], [-10.56, 2.64, 15.91], [-14.45, 9.24, 15.94], [-15.19, 5.32, 16.14], [-12.84, 3.85, 16.14], [-11.37, 0.11, 16.35], [-7.84, 2.55, 16.41], [-8.86, 7.55, 16.57], [-13.83, 2.61, 17.16], [-9.64, 9.23, 17.22], [-13.26, 6.93, 17.42], [-12.94, 2.77, 17.53], [-10.43, 4.76, 17.66], [-10.11, 0.6, 17.77], [-13.73, 7.58, 17.97], [-9.54, 4.92, 18.02], [-14.51, 9.26, 18.62], [-15.53, 4.98, 18.78], [-12.0, 7.42, 18.84], [-10.53, 3.68, 19.05], [-8.18, 2.21, 19.05], [-8.92, 7.57, 19.25], [-12.82, 4.89, 19.28], [-12.08, 0.97, 19.47], [-14.43, 8.78, 19.48], [-8.1, 5.04, 19.69], [-11.64, 7.48, 19.75], [-10.62, 3.2, 19.91], [-13.43, 7.54, 20.5], [-9.84, 4.88, 20.55], [-14.01, 2.58, 20.76], [-14.33, 7.7, 20.87], [-9.04, 0.41, 20.99], [-9.36, 5.53, 21.11], [-13.53, 3.23, 21.31], [-9.94, 0.57, 21.36], [-12.69, 4.92, 22.07], [-11.72, 0.66, 22.17], [-15.29, 3.07, 22.21], [-8.97, 8.64, 22.52], [-11.23, 7.16, 22.33], [-10.53, 3.17, 22.51], [-14.4, 0.55, 22.6], [-15.14, 5.91, 22.68], [-12.8, 4.42, 22.9], [-11.52, 0.62, 23.12], [-7.81, 3.13, 22.98], [-8.89, 8.13, 23.36], [-13.78, 3.16, 23.87], [-9.71, 0.59, 24.1], [-13.01, 7.74, 24.23], [-12.94, 3.26, 24.35], [-10.32, 5.13, 24.38], [-10.08, 1.22, 24.74], [-13.64, 8.23, 24.78], [-9.53, 5.47, 24.84], [-14.58, 0.67, 25.54], [-15.37, 5.63, 25.34], [-11.89, 8.17, 25.8], [-9.97, 4.26, 27.64], [-8.21, 2.99, 25.46], [-8.76, 8.2, 26.04], [-12.53, 5.56, 25.75], [-12.1, 1.66, 26.32], [-14.58, 0.17, 26.37], [-7.88, 5.61, 26.55], [-11.52, 8.17, 26.71], [-10.12, 3.28, 27.65], [-14.07, 7.75, 27.51], [-13.35, 3.73, 27.51], [-15.02, 7.58, 27.4], [-14.13, 3.7, 28.11], [-2.94, 6.56, 41.12], [-0.34, 5.01, 39.87], [-0.34, 8.09, 39.59], [-2.94, 6.52, 38.03], [-0.34, 4.93, 36.83], [-0.34, 8.04, 35.85], [-2.94, 6.52, 34.78], [-0.39, 4.93, 33.63], [-0.4, 8.0, 32.8], [-2.97, 6.53, 31.52], [-15.35, 4.51, 30.46], [-0.13, 7.76, 29.63], [-8.13, 6.56, 41.12], [-5.53, 5.01, 39.87], [-5.53, 8.09, 39.59], [-8.13, 6.52, 38.03], [-5.53, 4.93, 36.83], [-5.54, 8.04, 35.85], [-8.13, 6.52, 34.78], [-5.51, 4.91, 33.69], [-5.47, 7.99, 32.68], [-7.94, 6.49, 31.92], [-5.62, 4.97, 30.39], [-5.84, 8.14, 29.42], [-5.53, 1.92, 41.12], [-2.94, 0.37, 39.87], [-2.94, 3.45, 39.59], [-5.54, 1.88, 38.03], [-2.94, 0.29, 36.83], [-2.94, 3.4, 35.85], [-5.54, 1.88, 34.78], [-2.96, 0.33, 33.64], [-2.98, 3.36, 32.5], [-5.54, 1.82, 31.52], [-2.96, 0.44, 30.24], [-2.69, 3.78, 29.24], [-13.32, 6.56, 41.12], [-10.73, 5.01, 39.87], [-10.73, 8.09, 39.59], [-13.33, 6.52, 38.03], [-10.73, 4.93, 36.83], [-10.73, 8.04, 35.85], [-13.33, 6.52, 34.78], [-10.75, 4.9, 33.57], [-10.66, 7.93, 32.44], [-13.35, 6.51, 31.71], [-8.85, 6.19, 29.3], [-11.53, 8.03, 29.1], [-10.73, 1.92, 41.12], [-8.13, 0.37, 39.87], [-8.13, 3.45, 39.59], [-10.73, 1.88, 38.03], [-8.13, 0.29, 36.83], [-8.13, 3.4, 35.85], [-10.73, 1.88, 34.78], [-8.12, 0.35, 33.59], [-8.09, 3.41, 32.51], [-10.73, 1.74, 31.65], [-8.69, 9.14, 30.34], [-8.19, 2.92, 29.23], [-0.34, 1.92, 41.12], [-13.32, 0.37, 39.87], [-13.32, 3.45, 39.59], [-0.34, 1.88, 38.03], [-13.32, 0.29, 36.83], [-13.33, 3.4, 35.85], [-0.34, 1.88, 34.78], [-13.3, 0.25, 33.57], [-13.38, 3.31, 32.54], [-0.51, 1.74, 31.65], [-13.52, 1.13, 30.23], [-11.92, 4.18, 29.5]], "relaxed_positions_A": [[-1.63, 3.98, 6.88], [-0.95, 0.09, 8.23], [-1.71, 4.12, 7.83], [-1.43, 9.1, 7.44], [-4.96, 3.86, 8.67], [-4.05, 8.61, 8.72], [-8.04, 1.58, 9.02], [-1.1, 7.67, 9.12], [-3.39, 5.91, 8.98], [-2.89, 1.98, 9.13], [-6.5, 8.77, 9.47], [-7.41, 4.59, 9.39], [-5.08, 3.31, 9.46], [-3.58, 8.67, 9.56], [-0.01, 2.01, 9.86], [-0.89, 6.91, 9.71], [-6.05, 2.05, 10.49], [-1.78, 8.99, 10.39], [-5.48, 6.3, 10.61], [-5.15, 2.03, 10.86], [-2.63, 4.19, 10.94], [-2.32, 0.01, 11.13], [-5.97, 6.82, 11.27], [-1.74, 4.3, 11.32], [-6.75, 8.68, 12.02], [-7.71, 4.43, 12.06], [-4.18, 6.84, 12.12], [-2.75, 3.06, 12.36], [-0.42, 1.65, 12.44], [-1.16, 7.0, 12.48], [-5.02, 4.28, 12.56], [-4.29, 0.37, 12.81], [-6.68, 8.18, 12.87], [-0.25, 4.49, 12.97], [-3.86, 6.86, 13.04], [-2.83, 2.62, 13.24], [-5.64, 6.96, 13.83], [-2.05, 4.3, 13.88], [-6.22, 2.0, 14.08], [-6.54, 7.12, 14.19], [-1.25, 9.11, 14.32], [-1.57, 4.95, 14.43], [-5.74, 2.65, 14.63], [-2.15, 9.27, 14.69], [-4.96, 4.33, 15.28], [-3.94, 0.05, 15.44], [-7.48, 2.49, 15.5], [-1.15, 8.03, 15.71], [-3.5, 6.56, 15.72], [-2.77, 2.64, 15.91], [-6.66, 9.24, 15.94], [-7.4, 5.32, 16.14], [-5.05, 3.85, 16.14], [-3.58, 0.11, 16.35], [-0.05, 2.55, 16.41], [-1.07, 7.55, 16.57], [-6.04, 2.61, 17.16], [-1.85, 9.23, 17.22], [-5.47, 6.93, 17.42], [-5.15, 2.77, 17.53], [-2.64, 4.76, 17.66], [-2.32, 0.6, 17.77], [-5.94, 7.58, 17.97], [-1.75, 4.92, 18.02], [-6.72, 9.26, 18.62], [-7.74, 4.98, 18.78], [-4.21, 7.42, 18.84], [-2.74, 3.68, 19.05], [-0.39, 2.21, 19.05], [-1.13, 7.57, 19.25], [-5.03, 4.89, 19.28], [-4.29, 0.97, 19.47], [-6.64, 8.78, 19.48], [-0.31, 5.04, 19.69], [-3.85, 7.48, 19.75], [-2.83, 3.2, 19.91], [-5.64, 7.54, 20.5], [-2.05, 4.88, 20.55], [-6.22, 2.58, 20.76], [-6.54, 7.7, 20.87], [-1.25, 0.41, 20.99], [-1.57, 5.53, 21.11], [-5.74, 3.23, 21.31], [-2.15, 0.57, 21.36], [-4.93, 4.91, 21.94], [-3.91, 0.64, 22.18], [-7.48, 3.05, 22.06], [-1.15, 8.65, 22.39], [-3.47, 7.12, 22.41], [-2.73, 3.23, 22.65], [-6.68, 0.5, 22.59], [-7.42, 5.87, 22.75], [-5.02, 4.48, 22.82], [-3.61, 0.63, 23.11], [-0.0, 3.16, 23.18], [-1.04, 8.16, 23.24], [-5.95, 3.16, 23.79], [-1.77, 0.83, 24.05], [-5.64, 7.47, 23.88], [-5.13, 3.41, 24.24], [-2.62, 5.26, 24.44], [-2.13, 1.45, 24.7], [-6.1, 7.85, 24.64], [-1.73, 5.43, 24.81], [-6.88, 0.7, 25.23], [-7.72, 5.67, 25.41], [-4.32, 8.06, 24.83], [-2.71, 4.22, 25.99], [-0.24, 2.93, 25.93], [-1.22, 8.13, 25.83], [-5.0, 5.52, 26.01], [-4.39, 1.53, 26.19], [-6.54, 0.1, 25.92], [-15.51, 5.71, 26.43], [-3.72, 8.2, 25.58], [-2.86, 3.7, 26.81], [-5.03, 8.15, 26.52], [-6.38, 3.19, 27.26], [-5.93, 8.08, 26.94], [-5.83, 3.61, 27.97], [-9.42, 3.98, 6.88], [-8.74, 0.09, 8.23], [-9.5, 4.12, 7.83], [-9.22, 9.1, 7.44], [-12.75, 3.86, 8.67], [-11.84, 8.61, 8.72], [-0.25, 1.58, 9.02], [-8.9, 7.67, 9.12], [-11.18, 5.91, 8.98], [-10.68, 1.98, 9.13], [-14.29, 8.77, 9.47], [-15.2, 4.59, 9.39], [-12.87, 3.31, 9.46], [-11.37, 8.67, 9.56], [-7.8, 2.01, 9.86], [-8.68, 6.91, 9.71], [-13.84, 2.05, 10.49], [-9.57, 8.99, 10.39], [-13.27, 6.3, 10.61], [-12.94, 2.03, 10.86], [-10.42, 4.19, 10.94], [-10.11, 0.01, 11.13], [-13.76, 6.82, 11.27], [-9.53, 4.3, 11.32], [-14.54, 8.68, 12.02], [-15.5, 4.43, 12.06], [-11.97, 6.84, 12.12], [-10.54, 3.06, 12.36], [-8.21, 1.65, 12.44], [-8.96, 7.0, 12.48], [-12.81, 4.28, 12.56], [-12.08, 0.37, 12.81], [-14.47, 8.18, 12.87], [-8.04, 4.49, 12.97], [-11.65, 6.86, 13.04], [-10.62, 2.62, 13.24], [-13.43, 6.96, 13.83], [-9.84, 4.3, 13.88], [-14.01, 2.0, 14.08], [-14.33, 7.12, 14.19], [-9.04, 9.11, 14.32], [-9.36, 4.95, 14.43], [-13.53, 2.65, 14.63], [-9.94, 9.27, 14.69], [-12.75, 4.33, 15.28], [-11.73, 0.05, 15.44], [-15.27, 2.49, 15.5], [-8.94, 8.03, 15.71], [-11.29, 6.56, 15.72], [-10.56, 2.64, 15.91], [-14.45, 9.24, 15.94], [-15.19, 5.32, 16.14], [-12.84, 3.85, 16.14], [-11.37, 0.11, 16.35], [-7.84, 2.55, 16.41], [-8.86, 7.55, 16.57], [-13.83, 2.61, 17.16], [-9.64, 9.23, 17.22], [-13.26, 6.93, 17.42], [-12.94, 2.77, 17.53], [-10.43, 4.76, 17.66], [-10.11, 0.6, 17.77], [-13.73, 7.58, 17.97], [-9.54, 4.92, 18.02], [-14.51, 9.26, 18.62], [-15.53, 4.98, 18.78], [-12.0, 7.42, 18.84], [-10.53, 3.68, 19.05], [-8.18, 2.21, 19.05], [-8.92, 7.57, 19.25], [-12.82, 4.89, 19.28], [-12.08, 0.97, 19.47], [-14.43, 8.78, 19.48], [-8.1, 5.04, 19.69], [-11.64, 7.48, 19.75], [-10.62, 3.2, 19.91], [-13.43, 7.54, 20.5], [-9.84, 4.88, 20.55], [-14.01, 2.58, 20.76], [-14.33, 7.7, 20.87], [-9.04, 0.41, 20.99], [-9.36, 5.53, 21.11], [-13.53, 3.23, 21.31], [-9.94, 0.57, 21.36], [-12.76, 4.92, 21.98], [-11.73, 0.66, 22.13], [-15.23, 3.12, 22.28], [-8.99, 8.63, 22.45], [-11.28, 7.15, 22.39], [-10.61, 3.23, 22.59], [-14.44, 0.57, 22.67], [-15.17, 5.92, 22.82], [-12.84, 4.48, 22.86], [-11.43, 0.68, 23.06], [-7.87, 3.12, 22.95], [-8.91, 8.14, 23.29], [-13.79, 3.25, 23.96], [-9.69, 0.59, 24.02], [-13.23, 7.64, 24.07], [-12.91, 3.43, 24.35], [-10.44, 5.3, 24.34], [-10.13, 1.26, 24.57], [-13.69, 8.19, 24.72], [-9.6, 5.51, 24.79], [-14.47, 0.7, 25.41], [-15.52, 5.58, 25.46], [-11.89, 8.34, 25.8], [-9.89, 4.27, 27.5], [-8.2, 2.96, 25.47], [-8.78, 8.15, 25.96], [-12.65, 5.74, 25.93], [-12.0, 1.75, 26.37], [-14.38, 0.1, 26.17], [-7.9, 5.6, 26.37], [-11.41, 8.3, 26.64], [-10.0, 3.29, 27.61], [-13.88, 8.4, 27.63], [-13.13, 3.76, 27.6], [-14.44, 7.67, 27.24], [-13.95, 3.95, 28.11], [-2.91, 6.4, 41.09], [-0.31, 4.84, 39.84], [-0.31, 7.92, 39.56], [-2.91, 6.35, 38.01], [-0.31, 4.77, 36.8], [-0.32, 7.87, 35.82], [-2.91, 6.35, 34.75], [-0.33, 4.78, 33.57], [-0.36, 7.84, 32.63], [-2.88, 6.38, 31.43], [-15.34, 4.38, 30.3], [0.13, 7.62, 29.42], [-8.1, 6.4, 41.09], [-5.5, 4.84, 39.84], [-5.51, 7.92, 39.56], [-8.1, 6.35, 38.01], [-5.5, 4.77, 36.8], [-5.51, 7.87, 35.82], [-8.11, 6.35, 34.75], [-5.49, 4.73, 33.62], [-5.48, 7.8, 32.53], [-8.02, 6.24, 31.76], [-5.56, 4.89, 30.4], [-5.63, 7.97, 29.27], [-5.51, 1.76, 41.09], [-2.91, 0.2, 39.84], [-2.91, 3.28, 39.56], [-5.51, 1.71, 38.01], [-2.91, 0.13, 36.8], [-2.91, 3.23, 35.82], [-5.51, 1.71, 34.75], [-2.94, 0.14, 33.55], [-2.93, 3.22, 32.46], [-5.47, 1.62, 31.41], [-2.75, 0.24, 30.07], [-2.76, 3.63, 29.19], [-13.3, 6.4, 41.09], [-10.7, 4.84, 39.84], [-10.7, 7.92, 39.56], [-13.3, 6.35, 38.01], [-10.7, 4.77, 36.8], [-10.7, 7.87, 35.82], [-13.3, 6.35, 34.75], [-10.69, 4.73, 33.51], [-10.66, 7.78, 32.43], [-13.3, 6.34, 31.7], [-8.7, 6.2, 29.04], [-11.41, 8.05, 29.12], [-10.7, 1.76, 41.09], [-8.1, 0.2, 39.84], [-8.1, 3.28, 39.56], [-10.7, 1.71, 38.01], [-8.1, 0.13, 36.8], [-8.11, 3.23, 35.82], [-10.7, 1.71, 34.75], [-8.09, 0.12, 33.58], [-8.07, 3.16, 32.46], [-10.69, 1.55, 31.59], [-8.44, 9.13, 30.32], [-7.96, 2.91, 29.18], [-0.31, 1.76, 41.09], [-13.29, 0.2, 39.84], [-13.3, 3.28, 39.56], [-0.31, 1.71, 38.01], [-13.29, 0.13, 36.8], [-13.3, 3.23, 35.82], [-0.32, 1.71, 34.75], [-13.3, 0.09, 33.53], [-13.32, 3.18, 32.43], [-0.45, 1.62, 31.61], [-13.52, 1.08, 30.1], [-11.64, 4.15, 29.54]], "largest_force_eV_per_A": 0.042}, "notes_on_the_results": {"warnings": ["The joined cell has rearranged, moving an atom of H in BaO₂H₂ by 1.9 Å and an atom of Mg in LaMg₃ by 2.8 Å, and another search could end elsewhere.", "Alone, the slab of BaO₂H₂ has rearranged, moving an atom of H by 2.3 Å. Its bare levels are that slab's, and the work is measured against it.", "Alone, the slab of LaMg₃ has rearranged, moving an atom of Mg by 3.4 Å, much as in the joined cell. Its bare levels are that slab's, and the work is measured against it."]}, "run_times": ["structure search with the learned potential PET-MAD and D3 (312 atoms): 1,195 s on 16 vCPUs (AMD EPYC).", "r²SCAN+rVV10 potentials and edges of a bulk crystal in our DFT code (40 atoms): 20 s on 16 vCPUs (AMD EPYC).", "HSE06 band edges of a bulk crystal in our DFT code (40 atoms): 34 s on 60 vCPUs (Intel Xeon).", "r²SCAN+rVV10 relaxation of a slab in our DFT code, 8 runs (72 to 312 atoms): 100 to 3,636 s each on 16 vCPUs (AMD EPYC, Intel Xeon).", "r²SCAN+rVV10 single point of a slab in our DFT code, 2 runs (312 atoms): 442 to 548 s each on 60 vCPUs (Intel Xeon).", "r²SCAN+rVV10 single point of a slab in our DFT code, 5 runs (72 to 312 atoms): 62 to 980 s each on 16 vCPUs (AMD EPYC, Intel Xeon).", "r²SCAN+rVV10 relaxation of a slab in our DFT code (312 atoms): 6,072 s on 16 vCPUs (AMD EPYC).", "r²SCAN+rVV10 single point of a slab in our DFT code, with no result as it stopped with an error, 4 runs: 602 to 850 s each on 16 vCPUs (AMD EPYC)."]}